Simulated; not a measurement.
{"series": "Pairs of B on a site of Mg with a defect on a site of Mg in rock-salt MgO, at the charge 0", "what_changes": "the partner", "about": "These values are gathered from the members' own records, and the series may have further members that aren't given here. A pair of members is compared in the methods that have both. The methods disagree on it if two put it in opposite orders, each by more than any stated margin, and it's otherwise too close to tell if one is within that margin. Signs are counted likewise. A percentage is null where the mean size is within the margin. Agreement between methods doesn't show that they're right.", "quantities": [{"quantity": "the relaxation volume, in Å³", "methods_and_checks": ["Plane-wave PAW DFT, from supercells' stresses, with each method on its own lattice. Against measurements, and as a share of their mean size, HSE06 missed the volumes of 12 dopants in Si, Ge, GaAs and diamond by 20% on average, the pressure shifts of 16 levels in Si, Ge, GaAs and InP by 19%, and the traceless dipoles of 6 defects in Si and diamond by 26%, with every clear sign right. Most of those levels' shifts are largely the band's own. No other host was checked, and so no oxide or nitride."], "members": [{"member": "B on a site of Mg", "HSE06": 2.9, "DD-r²SCAN": 2.8, "r²SCAN": 2.9}, {"member": "Ga on a site of Mg", "HSE06": 14.1, "DD-r²SCAN": 13.6, "r²SCAN": 13.8}, {"member": "Li on a site of Mg", "HSE06": 0.7, "DD-r²SCAN": 0.3, "r²SCAN": 0.4, "HSEsol": 0.2}, {"member": "Na on a site of Mg", "HSE06": 6.6, "DD-r²SCAN": 5.9, "r²SCAN": 6.1}, {"member": "Sc on a site of Mg", "HSE06": 10.9, "DD-r²SCAN": 10.6, "r²SCAN": 10.6}, {"member": "a vacancy of Mg", "HSE06": 1.5, "DD-r²SCAN": 1.3, "HSEsol": 0.8}], "agreement": {"margin": 0.7, "all methods": {"on_each_member's_sign": {"agree": 5, "disagree": 0, "too_close_to_tell": 1}, "on_each_pair's_order": {"agree": 14, "disagree": 0, "too_close_to_tell": 1}}, "DD-r²SCAN against HSE06": {"on_each_member's_sign": {"agree": 5, "disagree": 0, "too_close_to_tell": 1}, "on_each_pair's_order": {"agree": 15, "disagree": 0}, "mean_difference": -0.367, "mean_absolute_difference_as_percent_of_the_mean_size": 6.0, "mean_absolute_difference_in_changes_between_members_as_percent_of_their_mean_size": 4.0}, "r²SCAN against HSE06": {"on_each_member's_sign": {"agree": 4, "disagree": 0, "too_close_to_tell": 1}, "on_each_pair's_order": {"agree": 10, "disagree": 0}, "mean_difference": -0.28, "mean_absolute_difference_as_percent_of_the_mean_size": 4.0, "mean_absolute_difference_in_changes_between_members_as_percent_of_their_mean_size": 2.9}, "HSEsol against HSE06": {"on_each_member's_sign": {"agree": 1, "disagree": 0, "too_close_to_tell": 1}, "on_each_pair's_order": {"agree": 0, "disagree": 0, "too_close_to_tell": 1}, "mean_difference": -0.6, "mean_absolute_difference_as_percent_of_the_mean_size": 54.5, "mean_absolute_difference_in_changes_between_members_as_percent_of_their_mean_size": 25.0}}}]}